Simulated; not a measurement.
{"property": "local vibrational modes of a defect", "host": "β-Si₃N₄", "formula": "Si3N4", "defect": "C on a site of Si", "symbol": "C_Si", "charge": "+1", "space_group_of_the_host": "P6_3/m", "series": ["Local modes of an atom on a site of Si in β-Si₃N₄", "Local modes of C_Si in β-Si₃N₄, by charge", "Local modes of C_Si(+1) across hosts"], "method": "Every value is calculated by DFT, and not measured, in the plane-wave PAW program VASP 6.6.1, and is in the meta-GGA r²SCAN unless it's under another method's name. The cell has 84 sites, on the lattice of r²SCAN in our DFT code, with one mean-value k-point, a cutoff of 500 eV and the PAW files C_GW_new, N_GW_new and Si. Its charge has a uniform background, and its forces no correction for that. Each run began with a rough one in PBEsol, from neutral atoms, whose mismatch in charge can set off a BRMIX warning there. The form and spin that it starts from were the lowest at this charge in HSE06, in a search of many sites, shapes and spins in our DFT code, on an earlier build, in which this charge is stable for some Fermi levels. That leaves out states whose carrier spreads into the host's bands. Such a search misses a lower form in about 4% of cases. r²SCAN relaxed that start, and moved the light atom (C#1) by ±0.02 Å along three axes. The other force constants began as the perfect supercell's in r²SCAN, with guessed springs for new bonds. Those that a local mode needs were then calculated, by further moves along it, until at least 95% of it lay along calculated moves. That analysis is by our own code. To compare methods, the screened hybrid HSE06 and the GGAs PBEsol and RPBE were each set to relax the defect in that cell, and to move it there along the highest of those modes, up to three (only the highest of a degenerate set), allowing for a small change in their shape. All keep that one lattice. Each method's own would change its values. There is no dispersion term, spin–orbit coupling, temperature or zero-point expansion of the lattice.", "lab_check": "For modes of heavier atoms, r²SCAN passed a check against 45 measured lines in semiconductors, with none in an oxide. It found no mode for one. Its harmonic values of the rest were 2.0% off on average and 9% at worst, and its changes between defects in one host were 8% off, with the right sign in 269 of the 270 that were over 3%. HSE06 was about 2% off, and PBEsol and RPBE 3 to 4% too low. Over both H and heavier atoms, 45 isotope shifts were 4.6% off. Most of the measured lines were read in abstracts, reviews and tables, and no mode in a gap of the host's bands was among them.", "known_error": "In 95 defects in oxides, nitrides and other crystals with wide gaps, a cell of about twice this size changed local modes by 0.5% on average and 2.6% at most, but for one that relaxed otherwise. A 2×2×2 k-mesh changed those of about 120 defects by 0.2% on average and 3% at most. Harder PAW files at 950 eV changed 115 defects' modes by 0.5% on average and 7% at most. Moving every atom changed three defects' by at most 0.2%. A mode near a band's edge can count as local in one cell and not in another, and one can be missed if it's weakly localised, above all in a gap, or if it lies mostly on a displaced neighbour. Under 1,000 cm⁻¹ HSE06's values, which come from its forces, are now and then rough. ", "definitions": "A local mode here lies outside the perfect crystal's phonon bands (over 1% above their top, or in a gap and 2.5% clear of them), and has at least 30% of its kinetic energy on the light atoms and their neighbours. The defect's other atoms may have modes of their own, which are given apart, and only where they were calculated and lie over 2% above the bands. The point group is that of the atoms within about 3 Å of the defect, to 0.05 Å. Modes that it makes degenerate are given as one, at their mean, since the cell's shape and its k-points can split them, and can lower the point group too. Wavenumbers are harmonic unless they're called anharmonic, and are for each element's commonest isotope. Whether a mode shows in infrared absorption or Raman scattering isn't calculated. A light atom's force constants and own wavenumbers are with every other atom held, along its three principal axes, and aren't lines of a spectrum. Its quartiles are those of the wavenumbers among which its kinetic energy along that axis is shared once all atoms move. Inside the host's bands these are rough, since they rest mostly on the perfect crystal's force constants, and are no sharp lines. A small v is a vacancy.", "notes": ["In the search this charge was not stable in r²SCAN, so it may not occur in equilibrium."], "structure_in_r²SCAN": {"shape": "One C lies 0.66 Å from a 4-fold site of Si, with 3 N at 1.38 to 1.41 Å.", "point_group": "Cs", "atoms_Å": {"C#1": "0.000 0.000 0.000", "N#2": "-1.373 0.139 0.002", "N#3": "0.689 0.009 -1.228", "N#4": "0.694 0.008 1.226", "N#5": "-0.194 -2.504 -0.004"}, "largest_force_left_eV/Å": 0.005}, "electrons_in_r²SCAN": {"net_spin_μB": 1, "moments_in_the_atoms'_spheres_μB": {"N#5": 0.56}, "least_gap_within_one_spin_at_the_k_point_eV": 1.48, "energies_of_other_net_spins_above_it_unrelaxed_eV": {"3 μB": 3.6}}, "top_of_the_host's_phonon_bands_in_r²SCAN": "1121 cm⁻¹, from the force constants of a perfect cell of 168 sites. Those lack the long-range field of the longest longitudinal optical waves, which may lie higher, or in a gap. Without that field a gap among the optical bands can also close, and a mode in it then isn't listed.", "local_modes": [{"r²SCAN_wavenumber_cm⁻¹": 1273, "degeneracy": 1, "lies": "14% above the host's phonon bands", "motion": "It mainly stretches N#2–C#1.", "shares_of_its_kinetic_energy": {"C#1": 0.62, "N#2": 0.23, "N#3": 0.03, "N#4": 0.03}, "moves_for_a_longest_of_1": {"C#1": "1.00 0.01 -0.02", "N#2": "-0.55 0.08 0.00", "N#3": "-0.20 -0.05 0.04", "N#4": "-0.19 -0.05 -0.02"}, "changes_of_bonds_with_those_moves": {"C#1–N#2": 1.55, "C#1–N#3": -0.64, "C#1–N#4": -0.59}, "direction_of_C#1's_move": "89° from the c axis", "isotopes_in_r²SCAN": [{"change": "¹³C in place of ¹²C at C#1", "wavenumber_cm⁻¹": 1243, "shift_cm⁻¹": -30.1}, {"change": "¹⁵N in place of ¹⁴N at N#2", "wavenumber_cm⁻¹": 1264, "shift_cm⁻¹": -9.1}], "by_method_cm⁻¹": {"r²SCAN": 1273, "HSE06": 1305, "PBEsol": 1264, "RPBE": 1262}, "methods'_range_as_%_of_their_mean": 3.4}, {"r²SCAN_wavenumber_cm⁻¹": 1199, "degeneracy": 1, "lies": "7% above the host's phonon bands", "shares_of_its_kinetic_energy": {"C#1": 0.6, "N#4": 0.1, "N#3": 0.1, "N#2": 0.04}, "moves_for_a_longest_of_1": {"C#1": "-0.03 0.00 -1.00", "N#2": "0.01 0.00 0.25", "N#3": "-0.07 0.03 0.36", "N#4": "0.08 -0.03 0.36"}, "changes_of_bonds_with_those_moves": {"C#1–N#3": -1.21, "C#1–N#4": 1.24}, "direction_of_C#1's_move": "2° from the c axis", "isotopes_in_r²SCAN": [{"change": "¹³C in place of ¹²C at C#1", "wavenumber_cm⁻¹": 1172, "shift_cm⁻¹": -27.2}], "by_method_cm⁻¹": {"r²SCAN": 1199, "HSE06": 1230, "PBEsol": 1205, "RPBE": 1197}, "methods'_range_as_%_of_their_mean": 2.7}], "light_atoms_in_r²SCAN": [{"atom": "C#1", "neighbours_Å": {"N#2": 1.379, "N#3": 1.408, "N#4": 1.409}, "principal_axes": [{"axis": "-1.00 -0.01 0.01", "force_constant_eV/Å²": 51.8, "own_wavenumber_cm⁻¹": 1084, "quartiles_cm⁻¹": [710, 1270, 1270]}, {"axis": "0.01 0.00 1.00", "force_constant_eV/Å²": 46.2, "own_wavenumber_cm⁻¹": 1024, "quartiles_cm⁻¹": [640, 1200, 1200]}, {"axis": "-0.01 1.00 0.00", "force_constant_eV/Å²": 15.8, "own_wavenumber_cm⁻¹": 599, "quartiles_cm⁻¹": [400, 640, 690]}]}], "bonds_by_method_Å": {"mean from C#1 to N#2, N#3 and N#4": {"r²SCAN": 1.399, "HSE06": 1.393, "PBEsol": 1.399, "RPBE": 1.402}}, "host_crystal": {"primitive_cell_Å": ["0.0000 0.0000 -2.9061", "3.8027 -6.5865 0.0000", "-7.6055 0.0000 0.0000"], "supercell_matrices": {"84 sites": [[2, 1, 0], [2, -1, -1], [-2, 0, -1]]}}, "run_times": ["r²SCAN relaxation, force constants and local modes, in VASP, in the small cell (84 atoms): 2,186 s on 16 vCPUs (AMD EPYC).", "HSE06 relaxation and displacements, in VASP, in the small cell (84 atoms): 1,123 s on 32 vCPUs (AMD EPYC).", "PBEsol relaxation and displacements, in VASP, in the small cell (84 atoms): 455 s on 16 vCPUs (AMD EPYC).", "RPBE relaxation and displacements, in VASP, in the small cell (84 atoms): 701 s on 16 vCPUs (Intel Xeon).", "r²SCAN single point at another spin, in VASP, in the small cell (84 atoms): 178 s on 16 vCPUs (Intel Xeon)."]}